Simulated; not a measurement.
{"formula": "Ca2GaF7", "space_group": "Pnma", "property": "effective masses", "method": {"name": "r²SCAN without spin–orbit coupling or phonons, as the bare bands' conductivity masses, averaged over each edge's carriers at 300 K", "program": "The DFT code and BoltzTraP2 26.3.1", "known_error": "We have no test on bands as narrow as its holes', whose masses depend strongly on the functional, and whose real carriers often hop as small polarons, while in our tests the electrons' masses of 12 semiconductors were 8% off HSE06's."}, "notes": ["A carrier's mass is the harmonic mean over directions.", "The distance to the next band is the least at one k-point, among the states within 0.1 eV of the edge.", "The remaining notes are on the crystal's structure and ground state.", "The gap of a halide in r²SCAN is typically 25 to 35% too narrow, by our tests."], "structure": {"cell": {"a": 7.782, "b": 7.072, "c": 9.676}, "sites": [["Ca", "4c", 0.1196, 0.25, 0.2429], ["Ca", "4c", 0.3088, 0.25, 0.896], ["Ga", "4c", 0.3161, 0.25, 0.5567], ["F", "4c", 0.0435, 0.25, 0.0118], ["F", "4c", 0.0949, 0.25, 0.6289], ["F", "4c", 0.3765, 0.25, 0.1293], ["F", "8d", 0.1238, 0.5675, 0.1909], ["F", "8d", 0.2484, 0.5698, 0.9203]], "relaxed_in": "r²SCAN", "starting_structure": "a guess, made by putting other elements into another crystal's structure, and relaxing or resizing it with learned potentials"}, "values": {"electron_mass_mₑ": 0.6, "electron_masses_by_direction_mₑ": {"along b": 0.59, "along c": 0.59, "along a": 0.62}, "electron_density_of_states_mass_mₑ": 0.59, "effective_density_of_conduction_states_at_300_K_per_cm3": 1.1e+19, "conduction_bottom_at": "Γ", "distance_to_the_next_conduction_band_eV": 1.2, "hole_mass_mₑ": 15, "hole_masses_by_direction_mₑ": {"along a": 6.3, "along b": 46, "along c": 48}, "hole_density_of_states_mass_mₑ": 14, "effective_density_of_valence_states_at_300_K_per_cm3": 1.3e+21, "valence_top_at": "Γ", "distance_to_the_next_valence_band_eV": 0.0}, "ground_state": {"method": "r²SCAN", "program": "dft", "energy_above_hull_meV_per_atom": 1, "magnetic_order": "none"}, "run_times": {"this_property": ["r²SCAN single point with band energies, 5 runs (40 atoms, 24 k-points): from 19 s (bands at 26 k-points) to 1.8 min (bands at 320 k-points) on 16 vCPUs (AMD EPYC), summing to 5.0 min.", "BoltzTraP2, band interpolation and Boltzmann transport (40 atoms, 17 bands, 281 irreducible k-points): 11 s on 4 vCPUs (AMD EPYC).", "Together these used 80 vCPU-minutes."]}}